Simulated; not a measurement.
{"series": "Vacancies, alone or with a guest, diffusing along the Σ13 (510)[001] symmetric tilt boundary of Si (diamond)", "what_changes": "the moving element or its charge", "about": "These values are gathered from the members' own records, and the series may have further members that aren't given here. A pair of members is compared in the methods that have both. The methods disagree on it if two put it in opposite orders, each by more than any stated margin, and it's otherwise too close to tell if one is within that margin. Signs are counted likewise. A percentage is null where the mean size is within the margin. Agreement between methods doesn't show that they're right.", "quantities": [{"quantity": "migration barrier in the easiest direction, in eV", "methods_and_checks": ["r²SCAN forms and saddles in the DFT code, from a learned potential's search, with the other methods as single points on those structures, scaled to their own lattices. They're at 0 K, with one defect in a small periodic cell. Each migration barrier counts from the lowest state in its own cell, so a boundary that binds the mover can have a higher one than the crystal and still carry more. A migration barrier leaves out the cost of forming the defect. A charged cell has no correction for its images. DD-PBE0 is a dielectric-dependent hybrid, whose share of exact exchange, 0.085, is one over r²SCAN's electronic permittivity of the host. Too few measurements could be compared to pass or fail our migration barriers in semiconductors. The mean error of r²SCAN was 1.39 eV for 5 activation energies of guests in polycrystalline Si, two of them of one guest (51% of their size, with 4 of ours too low). A dopant's measured one includes the cost of forming the defect that carries it, which a migration barrier doesn't. Counted instead from the dopant on its site, as we did only afterwards, As's two values are 30 and 33% too low."], "members": [{"member": "Ge in place of Si, with one Si vacancy, at charge 0", "r²SCAN": 1.94, "HSE06": 2.06, "DD-PBE0": 1.9, "PBEsol": 1.81}, {"member": "As in place of Si, with one Si vacancy, at charge 0", "note": "The migration barrier in the easiest direction may be too high, as a route that might be lower wasn't finished.", "r²SCAN": 2.63, "HSE06": 2.68, "DD-PBE0": 2.49, "PBEsol": 2.2}], "agreement": {"margin": 0.05, "all methods": {"on_each_member's_sign": {"agree": 2, "disagree": 0}, "on_each_pair's_order": {"agree": 1, "disagree": 0}}, "HSE06 against r²SCAN": {"on_each_member's_sign": {"agree": 2, "disagree": 0}, "on_each_pair's_order": {"agree": 1, "disagree": 0}, "mean_difference": 0.085, "mean_absolute_difference_as_percent_of_the_mean_size": 3.7, "mean_absolute_difference_in_changes_between_members_as_percent_of_their_mean_size": 10.1}, "DD-PBE0 against r²SCAN": {"on_each_member's_sign": {"agree": 2, "disagree": 0}, "on_each_pair's_order": {"agree": 1, "disagree": 0}, "mean_difference": -0.09, "mean_absolute_difference_as_percent_of_the_mean_size": 3.9, "mean_absolute_difference_in_changes_between_members_as_percent_of_their_mean_size": 14.5}, "PBEsol against r²SCAN": {"on_each_member's_sign": {"agree": 2, "disagree": 0}, "on_each_pair's_order": {"agree": 1, "disagree": 0}, "mean_difference": -0.28, "mean_absolute_difference_as_percent_of_the_mean_size": 12.3, "mean_absolute_difference_in_changes_between_members_as_percent_of_their_mean_size": 43.5}}}, {"quantity": "segregation energy of the lowest state, in eV (negative where it's bound)", "methods_and_checks": ["r²SCAN forms and saddles in the DFT code, from a learned potential's search, with the other methods as single points on those structures, scaled to their own lattices. They're at 0 K, with one defect in a small periodic cell. Each migration barrier counts from the lowest state in its own cell, so a boundary that binds the mover can have a higher one than the crystal and still carry more. A migration barrier leaves out the cost of forming the defect. A charged cell has no correction for its images. DD-PBE0 is a dielectric-dependent hybrid, whose share of exact exchange, 0.085, is one over r²SCAN's electronic permittivity of the host. Too few measurements could be compared to pass or fail our migration barriers in semiconductors. The mean error of r²SCAN was 1.39 eV for 5 activation energies of guests in polycrystalline Si, two of them of one guest (51% of their size, with 4 of ours too low). A dopant's measured one includes the cost of forming the defect that carries it, which a migration barrier doesn't. Counted instead from the dopant on its site, as we did only afterwards, As's two values are 30 and 33% too low."], "members": [{"member": "Ge in place of Si, with one Si vacancy, at charge 0", "r²SCAN": -1.54, "HSE06": -1.69, "DD-PBE0": -1.53, "PBEsol": -1.33}, {"member": "As in place of Si, with one Si vacancy, at charge 0", "note": "The migration barrier in the easiest direction may be too high, as a route that might be lower wasn't finished.", "r²SCAN": -1.36, "HSE06": -1.43, "DD-PBE0": -1.33, "PBEsol": -1.17}], "agreement": {"margin": 0.05, "all methods": {"on_each_member's_sign": {"agree": 2, "disagree": 0}, "on_each_pair's_order": {"agree": 1, "disagree": 0}}, "HSE06 against r²SCAN": {"on_each_member's_sign": {"agree": 2, "disagree": 0}, "on_each_pair's_order": {"agree": 1, "disagree": 0}, "mean_difference": -0.11, "mean_absolute_difference_as_percent_of_the_mean_size": 7.6, "mean_absolute_difference_in_changes_between_members_as_percent_of_their_mean_size": 44.4}, "DD-PBE0 against r²SCAN": {"on_each_member's_sign": {"agree": 2, "disagree": 0}, "on_each_pair's_order": {"agree": 1, "disagree": 0}, "mean_difference": 0.02, "mean_absolute_difference_as_percent_of_the_mean_size": 1.4, "mean_absolute_difference_in_changes_between_members_as_percent_of_their_mean_size": 11.1}, "PBEsol against r²SCAN": {"on_each_member's_sign": {"agree": 2, "disagree": 0}, "on_each_pair's_order": {"agree": 1, "disagree": 0}, "mean_difference": 0.2, "mean_absolute_difference_as_percent_of_the_mean_size": 13.8, "mean_absolute_difference_in_changes_between_members_as_percent_of_their_mean_size": 11.1}}}, {"quantity": "migration barrier in the easiest direction less the perfect crystal's, in eV", "methods_and_checks": ["r²SCAN forms and saddles in the DFT code, from a learned potential's search, with the other methods as single points on those structures, scaled to their own lattices. They're at 0 K, with one defect in a small periodic cell. Each migration barrier counts from the lowest state in its own cell, so a boundary that binds the mover can have a higher one than the crystal and still carry more. A migration barrier leaves out the cost of forming the defect. A charged cell has no correction for its images. DD-PBE0 is a dielectric-dependent hybrid, whose share of exact exchange, 0.085, is one over r²SCAN's electronic permittivity of the host. Too few measurements could be compared to pass or fail our migration barriers in semiconductors. The mean error of r²SCAN was 1.39 eV for 5 activation energies of guests in polycrystalline Si, two of them of one guest (51% of their size, with 4 of ours too low). A dopant's measured one includes the cost of forming the defect that carries it, which a migration barrier doesn't. Counted instead from the dopant on its site, as we did only afterwards, As's two values are 30 and 33% too low."], "members": [{"member": "Ge in place of Si, with one Si vacancy, at charge 0", "r²SCAN": 1.42, "HSE06": 1.45, "DD-PBE0": 1.33, "PBEsol": 1.46}, {"member": "As in place of Si, with one Si vacancy, at charge 0", "note": "The migration barrier in the easiest direction may be too high, as a route that might be lower wasn't finished.", "r²SCAN": 1.49, "HSE06": 1.51, "DD-PBE0": 1.38, "PBEsol": 1.23}], "agreement": {"margin": 0.05, "all methods": {"on_each_member's_sign": {"agree": 2, "disagree": 0}, "on_each_pair's_order": {"agree": 0, "disagree": 1}}, "HSE06 against r²SCAN": {"on_each_member's_sign": {"agree": 2, "disagree": 0}, "on_each_pair's_order": {"agree": 1, "disagree": 0}, "mean_difference": 0.025, "mean_absolute_difference_as_percent_of_the_mean_size": 1.7, "mean_absolute_difference_in_changes_between_members_as_percent_of_their_mean_size": 14.3}, "DD-PBE0 against r²SCAN": {"on_each_member's_sign": {"agree": 2, "disagree": 0}, "on_each_pair's_order": {"agree": 0, "disagree": 0, "too_close_to_tell": 1}, "mean_difference": -0.1, "mean_absolute_difference_as_percent_of_the_mean_size": 6.9, "mean_absolute_difference_in_changes_between_members_as_percent_of_their_mean_size": 28.6}, "PBEsol against r²SCAN": {"on_each_member's_sign": {"agree": 2, "disagree": 0}, "on_each_pair's_order": {"agree": 0, "disagree": 1}, "mean_difference": -0.11, "mean_absolute_difference_as_percent_of_the_mean_size": 10.3, "mean_absolute_difference_in_changes_between_members_as_percent_of_their_mean_size": 428.6}}}, {"quantity": "activation energy of that mover's dilute flux in the easiest direction less the perfect crystal's, in eV (with the segregation energy counted)", "methods_and_checks": ["r²SCAN forms and saddles in the DFT code, from a learned potential's search, with the other methods as single points on those structures, scaled to their own lattices. They're at 0 K, with one defect in a small periodic cell. Each migration barrier counts from the lowest state in its own cell, so a boundary that binds the mover can have a higher one than the crystal and still carry more. A migration barrier leaves out the cost of forming the defect. A charged cell has no correction for its images. DD-PBE0 is a dielectric-dependent hybrid, whose share of exact exchange, 0.085, is one over r²SCAN's electronic permittivity of the host. Too few measurements could be compared to pass or fail our migration barriers in semiconductors. The mean error of r²SCAN was 1.39 eV for 5 activation energies of guests in polycrystalline Si, two of them of one guest (51% of their size, with 4 of ours too low). A dopant's measured one includes the cost of forming the defect that carries it, which a migration barrier doesn't. Counted instead from the dopant on its site, as we did only afterwards, As's two values are 30 and 33% too low."], "members": [{"member": "Ge in place of Si, with one Si vacancy, at charge 0", "r²SCAN": -0.11, "HSE06": -0.23, "DD-PBE0": -0.2, "PBEsol": 0.13}, {"member": "As in place of Si, with one Si vacancy, at charge 0", "note": "The migration barrier in the easiest direction may be too high, as a route that might be lower wasn't finished.", "r²SCAN": 0.13, "HSE06": 0.07, "DD-PBE0": 0.05, "PBEsol": 0.06}], "agreement": {"margin": 0.05, "all methods": {"on_each_member's_sign": {"agree": 0, "disagree": 1, "too_close_to_tell": 1}, "on_each_pair's_order": {"agree": 0, "disagree": 1}}, "HSE06 against r²SCAN": {"on_each_member's_sign": {"agree": 2, "disagree": 0}, "on_each_pair's_order": {"agree": 1, "disagree": 0}, "mean_difference": -0.09, "mean_absolute_difference_as_percent_of_the_mean_size": 75.0, "mean_absolute_difference_in_changes_between_members_as_percent_of_their_mean_size": 25.0}, "DD-PBE0 against r²SCAN": {"on_each_member's_sign": {"agree": 1, "disagree": 0, "too_close_to_tell": 1}, "on_each_pair's_order": {"agree": 1, "disagree": 0}, "mean_difference": -0.085, "mean_absolute_difference_as_percent_of_the_mean_size": 70.8, "mean_absolute_difference_in_changes_between_members_as_percent_of_their_mean_size": 4.2}, "PBEsol against r²SCAN": {"on_each_member's_sign": {"agree": 1, "disagree": 1}, "on_each_pair's_order": {"agree": 0, "disagree": 1}, "mean_difference": 0.085, "mean_absolute_difference_as_percent_of_the_mean_size": 129.2, "mean_absolute_difference_in_changes_between_members_as_percent_of_their_mean_size": 129.2}}}]}